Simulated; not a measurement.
{"formula": "GdSiTe3", "space_group": "R-3", "property": "magnetic ground state among collinear orders", "method": {"name": "r²SCAN+rVV10", "program": "dft", "known_error": "On compounds whose moments are Gd's in our tests, it told rightly whether a magnet has a net moment or is an antiferromagnet in 74 of 88, and gave a net moment to 14 of the 68 antiferromagnets. Its competing phases and elements may have used any of our builds. Put on one zero, their energies agreed within 0.13 meV per atom in nine of ten, but about one magnetic run in fifty ended in another state."}, "notes": ["The moments are spins alone, and a site's is that within a sphere whose radius is about 0.4 of its atom's shortest bond.", "The values with spin–orbit coupling rest on a further run, with no atom moved and the spins started along c. All the others leave it out.", "Without spin–orbit coupling, a narrow gap in r²SCAN+rVV10 of a compound of Sb, Te, Hg or Tl can be too wide as well as too narrow.", "With spin–orbit coupling a gap in r²SCAN+rVV10 is usually too narrow, so it needn't be nearer the real one than the gap without."], "caution": "Some of these results are doubtful; see the notes after them.", "structure": {"cell": {"a": 7.305, "c": 21.78}, "sites": [["Gd", "6c", 0, 0, 0.1675], ["Si", "6c", 0, 0, 0.447], ["Te", "18f", 0.0028, 0.3294, 0.5891]], "relaxed_in": "r²SCAN+rVV10", "starting_structure": "a guess, made by putting other elements into another crystal's structure, and relaxing or resizing it with learned potentials"}, "values": {"magnetic_order": "antiferromagnetic", "kind_of_order_is_decided_in_this_method": true, "net_moment_μB_per_formula_unit": 0.0, "site_moments_μB": {"Gd": [7.05, -7.05]}, "with_spin_orbit": {"sizes_of_spin_moments_μB": {"Gd": 7.02}}, "without_it_on_the_same_k_points": {"sizes_of_spin_moments_μB": {"Gd": 7.05}}, "list_of_orders": [{"order": "the ground state's order (spins opposed in 1/3 of the Gd–Gd pairs at 4.22 Å and 4/7 at 7.30 Å)", "energy_meV_per_magnetic_atom": -0.8}, {"order": "spins opposed in 1/3 of the Gd–Gd pairs at 4.22 Å and 5/7 at 7.30 Å", "energy_meV_per_magnetic_atom": -0.8}, {"order": "spins opposed in none of the Gd–Gd pairs at 4.22 Å and 1/7 at 7.30 Å", "energy_meV_per_magnetic_atom": -0.6}, {"order": "spins opposed in all of the Gd–Gd pairs at 4.22 Å and 1/7 at 7.30 Å", "energy_meV_per_magnetic_atom": -0.1}, {"order": "parallel spins", "energy_meV_per_magnetic_atom": 0}]}, "ground_state": {"method": "r²SCAN+rVV10", "program": "dft", "energy_above_hull_meV_per_atom": 2}, "notes_on_the_results": {"notes": ["By their coarse meshes of k-points, the list's energies can be several meV off.", "The lowest orders that were compared lie within 1 meV per magnetic atom of each other, so in this method the crystal would order only below about 10 K, if at all, unless other pairs of spins couple more strongly.", "Spins are opposed in 1/3 of the Gd–Gd pairs at 4.22 Å. The spins form (101) layers 2.0 to 4.0 Å apart, two up and two down.", "This is the lowest state found from eight collinear starts. The list's distances and energies, per Gd, are from rougher runs with fewer k-points, on the structure relaxed from parallel spins. With the full k-points, and relaxed only where that promised a gain, this state lies 0.8 meV per Gd below parallel spins. Relaxing this order promised next to no gain, so its structure is the one to which the parallel start relaxed. The list leaves out further states, from −0.1 up.", "The ground state's band edges weren't searched for again with spin–orbit coupling, so its gap with that may be too wide."]}}